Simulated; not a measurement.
{"formula": "Cs3SnF7", "space_group": "P4/mbm", "property": "Bader charges", "method": {"name": "r²SCAN, with Bader's analysis of the density", "program": "our DFT code", "known_error": "In our tests on over 100 crystals, our DFT code's and VASP's mean charges of an element differed by 0.01 e in the median, and by about 0.3 e at most, in perchlorates, where our DFT code's match a calculation with all the electrons."}, "notes": ["Sites are numbered by element in the order of the structure's list, and are given only where an element's atoms differ by 0.05 e or more.", "A Bader charge is not an oxidation state: in a salt it's usually smaller, and in an alloy it also counts how the atoms share the space.", "Our own script averages the atoms' charges, and gives any maximum of the density on a bond between two like atoms of a non-metal or metalloid to those atoms.", "The values leave out spin–orbit coupling.", "The remaining notes are on the crystal's structure and ground state.", "The gap of a halide in r²SCAN is typically 25 to 35% too narrow, by our tests."], "values": {"mean_charges_e": {"Cs": 0.93, "Sn": 2.81, "F": -0.8}, "charges_of_unlike_sites_e": {"F1": -0.89, "F2": -0.78, "F3": -0.78}, "mean_basin_volumes_Å3": {"Cs": 35.5, "Sn": 9.2, "F": 16.7}}, "structure": {"cell": {"a": 8.522, "c": 6.406}, "sites": [["Cs", "2a", 0, 0, 0], ["Cs", "4h", 0.1916, 0.6916, 0.5], ["Sn", "2d", 0, 0.5, 0], ["F", "2b", 0, 0, 0.5], ["F", "4g", 0.1636, 0.6636, 0], ["F", "8k", 0.3864, 0.8864, 0.2218]], "relaxed_in": "r²SCAN", "starting_structure": "a guess, made by putting other elements into another crystal's structure, and relaxing or resizing it with learned potentials"}, "ground_state": {"method": "r²SCAN", "program": "our DFT code", "energy_above_hull_meV_per_atom": 4, "magnetic_order": "none"}, "run_times": {"this_property": ["Our DFT code, r²SCAN single point with Bader charges (22 atoms, 72 k-points): 38 s on 4 vCPUs (Intel Xeon)."]}}